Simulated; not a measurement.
{"formula": "LaY3Al4O12", "space_group": "R32", "property": "lattice thermal conductivity", "of": {"temperature_K": 300}, "method": {"name": "harmonic phonons by finite displacements in r²SCAN", "program": "Our DFT code for the forces and phonopy 4.13 for the interpolation, with our own scripts for the force constants and sums", "known_error": "In our tests of r²SCAN, 11 of 136 crystals with a measured structure had an imaginary mode, and in 7 crystals whose lowest mode was at 20i to 73i cm⁻¹, VASP's lay within 9 cm⁻¹ of it."}, "notes": ["The remaining notes are on the crystal's structure and ground state.", "The gap in r²SCAN is typically 20 to 30% too narrow, by our tests."], "caution": "Some of these results are doubtful; see the notes after them.", "values": {"conductivity_W_per_m_K": null}, "structure": {"cell": {"a": 5.29, "c": 25.536}, "sites": [["La", "3a", 0, 0, 0], ["Y", "3b", 0, 0, 0.5], ["Y", "6c", 0, 0, 0.2491], ["Al", "6c", 0, 0, 0.1258], ["Al", "6c", 0, 0, 0.3757], ["O", "9d", 0.4523, 0, 0], ["O", "9e", 0.4273, 0, 0.5], ["O", "18f", 0.0031, 0.5731, 0.2485]], "relaxed_in": "r²SCAN", "starting_structure": "a guess, made by putting other elements into another crystal's structure, and relaxing or resizing it with learned potentials"}, "ground_state": {"method": "r²SCAN", "program": "our DFT code", "energy_above_hull_meV_per_atom": 30, "magnetic_order": "none"}, "notes_on_the_results": {"notes": ["No conductivity was calculated, since the Boltzmann equation needs every phonon to be real.", "There are imaginary modes at 1 of the 4 wavevectors that were calculated. The lowest calculated mode is 38i cm⁻¹ at Γ. It has 80% of its kinetic energy on O and 17% on Y. O moves furthest. So the crystal would distort at 0 K, unless zero-point motion prevents it. Heat can make such a structure stable, which harmonic phonons can't show."]}, "run_times": {"this_property": ["Our DFT code, r²SCAN single point (20 atoms, 128 k-points): 19 s on 4 vCPUs (AMD EPYC).", "Our DFT code, r²SCAN single point, 96 runs: from 10 s (20 atoms, 128 k-points) to 42 s (40 atoms, 64 k-points) on 16 vCPUs (AMD EPYC), summing to 38 min.", "Our DFT code, r²SCAN DFPT permittivity and Born charges with their ground state (20 atoms, 49 k-points, further k-points of its own for the field's response): 12 s on 16 vCPUs (AMD EPYC).", "phonopy, phonon spectrum and thermal properties from given force constants (20 atoms): 7 s on 4 vCPUs (AMD EPYC).", "phonopy, phonon density of states from given force constants (20 atoms): 4 s on 4 vCPUs (AMD EPYC).", "Together these used 10 vCPU-hours."]}}